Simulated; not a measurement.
{"formula": "AcTiO3Cl", "space_group": "C2/m", "property": "effective masses", "method": {"name": "r²SCAN without spin–orbit coupling or phonons, as the bare bands' conductivity masses, averaged over each edge's carriers at 300 K", "program": "The DFT code and BoltzTraP2 26.3.1"}, "notes": ["A carrier's mass is the harmonic mean over directions.", "The distance to the next band is the least at one k-point, among the states within 0.1 eV of the edge.", "Spin–orbit coupling on its heavy atoms can change the masses markedly.", "Values are capped at 50 mₑ. A heavier mass is only rough, and the interpolation's noise can make it far too light.", "Coordinates of k are in the reciprocal axes of the conventional cell.", "The remaining notes are on the crystal's structure and ground state.", "In a wide-gap oxide of Ti, V, Nb, Ta, Mo or W, the gap in r²SCAN is typically 0 to 15% below the measured edge of absorption, by our tests."], "caution": "Some of these results are doubtful; see the notes after them.", "structure": {"cell": {"a": 9.799, "b": 4.095, "c": 10.978, "beta": 105.91}, "sites": [["Ac", "4i", 0.2201, 0, 0.2131], ["Ti", "4i", 0.3746, 0, 0.556], ["O", "4i", 0.1697, 0, 0.4466], ["O", "4i", 0.352, 0, 0.7193], ["O", "4i", 0.4271, 0, 0.3899], ["Cl", "4i", 0.1129, 0, 0.9054]], "relaxed_in": "r²SCAN", "starting_structure": "a guess, made by putting other elements into another crystal's structure, and relaxing or resizing it with learned potentials"}, "values": {"electron_mass_mₑ": 12, "electron_masses_by_direction_mₑ": {"along b": 5.8, "along a": 14, "normal to the ab plane": "over 50"}, "electron_density_of_states_mass_mₑ": 14, "effective_density_of_conduction_states_at_300_K_per_cm3": 1.4e+21, "conduction_bottom_at": "near k = (0.75, 0, −0.56)", "distance_to_the_next_conduction_band_eV": 0.13, "hole_mass_mₑ": 5.5, "hole_masses_by_direction_mₑ": {"along b": 2.6, "at 4° from a": 7.7, "at 4° from the normal to the ab plane": 25}, "hole_density_of_states_mass_mₑ": 11, "effective_density_of_valence_states_at_300_K_per_cm3": 8.7e+20, "valence_top_at": "near k = (0.04, 0.31, −0.39)", "distance_to_the_next_valence_band_eV": 0.03}, "ground_state": {"method": "r²SCAN", "program": "dft", "energy_above_hull_meV_per_atom": 37, "magnetic_order": "none"}, "notes_on_the_results": {"notes": ["Electrons, whose edge lies at a point near k = (0.75, 0, −0.56): 5.80 mₑ along b, 13.9 along a and 450 normal to the ab plane, with a harmonic mean of 12.2. Their density-of-states mass, with all bands and valleys, is 14.3 mₑ. At the edge's own wavevector, the next band lies 0.20 eV higher. Among the states within 0.1 eV of the edge, that vertical distance falls to about 0.13 eV."], "on_the_method": {"known_error": "We have no test on bands as narrow as its electrons' and holes', whose masses depend strongly on the functional, and whose real carriers often hop as small polarons."}}, "run_times": {"this_property": ["r²SCAN single point with band energies, 5 runs (12 atoms, 48 k-points): from 9 s to 29 s (both of those: bands at 320 k-points) on 16 vCPUs, summing to 95 s.", "r²SCAN single point with band energies (12 atoms, 48 k-points, bands at 2 k-points): 15 s on 4 vCPUs (Intel Xeon).", "BoltzTraP2, band interpolation and Boltzmann transport (12 atoms, 7 bands, 545 irreducible k-points): 7 s on 4 vCPUs (AMD EPYC).", "Together these used 27 vCPU-minutes."]}}